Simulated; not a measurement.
{"property": "nucleation of a metal on a surface: a small cluster, flat against heaped", "metal": "In", "atoms": 2, "substrate": "Cu(100)", "series": ["In clusters on Cu(100), by the number of atoms", "Clusters of 2 atoms on Cu(100), by the metal", "Clusters of 2 In atoms, by the substrate"], "slab": "The slab was cut from the bulk crystal, and its lowest 32 atoms are held. Its cell has 80 atoms.", "method": "Plane-wave PAW DFT, with a dipole correction, a 3×3 k-mesh and 0.15 eV of Gaussian smearing, from which the energies are extrapolated to none. r²SCAN+rVV10 (cutoff 450 eV) chose the structures. RPBE (420 eV) and PBEsol (420 eV) relaxed those again wherever they give a value, with no wider search. Each of these has its own lattice constant. In the DFT code each final energy had a search for lower electronic states with collinear spins, which doesn't try every magnetic order. There is no spin–orbit, zero-point or thermal term, and no vibrations were calculated. The free atom is in each method's lowest state, which needn't be the real atom's.", "search": "The learned potentials PET-MAD-S v1.6.0 and PET-OMat-S v1.0.0 (with D3) relaxed 200 random, grown and altered starts, and any that split or came within 4.3 Å of its periodic image was dropped. r²SCAN+rVV10 at 450 eV on a 2×2 k-mesh shifted off Γ began to relax 5 of their low structures, and went on with 2, of which 1 had the full settings. A potential also chose some of the relaxations' steps, but every structure here ends on DFT's own forces (at most 0.06 eV/Å, or 0.08 in the other relaxed methods).", "definitions": "A cluster is heaped if an atom sits on top of others, or stands over 1.2 Å above one and clearly further from the slab, so an upright one counts. Any other is called flat, and can be tilted, puckered or even three-dimensional. Either may be a saddle. One under which a bond of the slab has parted counts apart, as reacted. Reactions, alloying and defects weren't searched for. But for their difference, the energies are of the lower of flat and heaped, and a positive binding is a gain.", "known_errors": "This method missed our own marks against measurements. In r²SCAN+rVV10, dimers' binding on metals had a median error of 47% (0.09 eV; always guessing the measured median gives 34%), too strong in 6 of 14, with the right sign in 10 of 11 changes over 0.1 eV. Lone atoms' binding, nearly all on metals, had a median error of 26% (0.53 eV; always guessing the measured median gives 15%), too strong in 21 of 26, with the right sign in 48 of 62 changes over 0.1 eV. Whether the flat cluster of six is the lower gave the observed wetting in 50 of 59 pairs, and wrongly said 'wets' in 9 and 'does not wet' in 0, while guessing that metals alone are wetted gets 50. No nitride, silica or passivated face was among these. A search of twice the effort from another seed, on 25 random pairs of this sort, ended over 0.1 eV lower for 8 of 129 structures and as much higher for 1 (by at most 1.2 eV, or 11% of that one's binding against free atoms). It found 6 forms that the first hadn't, and missed 3. With a denser mesh (and a metal one layer thicker) or a wider sheet, the binding per atom of 12 clusters of four against free atoms moved by at most 0.09 eV (2%). Heaped less flat moved by at most 0.11 eV (10% of its mean size), but for one case whose new search missed the lowest heap, by 2.0 eV.", "energies_eV": {"binding per atom, against lone adatoms": {"r²SCAN+rVV10": 0.02, "RPBE": 0.0, "PBEsol": 0.02}, "binding of the last atom, against a lone adatom": {"r²SCAN+rVV10": 0.03, "RPBE": -0.01, "PBEsol": 0.04}, "binding per atom, against free atoms": {"r²SCAN+rVV10": 3.14, "RPBE": 2.29, "PBEsol": 3.15}}, "agreement_on_the_sign": {"binding per atom, against lone adatoms": "too close to tell, as a value is within 0.04 eV of zero"}, "forms_not_found": {"heaped": "The potentials' search gave no heaped structure, so DFT tried none."}, "structures_in_r²SCAN+rVV10": {"surface_cell_ang": [[10.07, 0.0], [0.0, 10.07]], "flat": {"shape": "a line", "raised_atoms": 0, "distances_between_neighbours_ang": [3.52], "each_atom's_nearest_in_the_slab_ang": ["Cu 2.67, Cu 2.67, Cu 2.68, Cu 2.69", "Cu 2.67, Cu 2.67, Cu 2.68, Cu 2.69"], "heights_over_the_clean_slab's_highest_atom_but_H_ang": [1.99, 1.99], "largest_move_of_a_slab_atom_but_H_ang": 0.04, "bader_charge_e": 0.56, "atoms'_Hirshfeld_moments_muB": [0.0, 0.0], "moment_of_the_cell_muB": 0.0, "work_function_eV": 4.36, "binding_within_the_cluster_lifted_off_and_frozen_eV": 1.21, "binding_of_that_frozen_cluster_to_the_slab_eV": 5.07, "distance_to_its_periodic_image_ang": 8.0, "atoms_from_its_middle_ang": ["In 1.25 1.25 0.00", "In -1.25 -1.25 0.00"], "nearest_slab_atoms_ang": ["Cu 0.01 -0.01 -2.00", "Cu -2.52 -2.54 -1.96", "Cu 2.54 2.52 -1.96", "Cu -2.53 0.01 -1.98", "Cu -0.01 2.53 -1.98", "Cu 2.55 -0.03 -1.98", "Cu 0.03 -2.55 -1.98"]}}, "lone_adatom": {"binding_against_the_free_atom_eV": {"r²SCAN+rVV10": 3.13, "RPBE": 2.29, "PBEsol": 3.13}, "in_r²SCAN+rVV10": {"each_atom's_nearest_in_the_slab_ang": ["Cu 2.66, Cu 2.66, Cu 2.66, Cu 2.66"], "heights_over_the_clean_slab's_highest_atom_but_H_ang": [1.97], "largest_move_of_a_slab_atom_but_H_ang": 0.04, "bader_charge_e": 0.32, "atoms'_Hirshfeld_moments_muB": [0.0], "moment_of_the_cell_muB": 0.0, "work_function_eV": 4.42}}, "free_atom's_unpaired_electrons": {"r²SCAN+rVV10": 1.0, "RPBE": 1.0, "PBEsol": 1.0}, "clean_slab_in_r²SCAN+rVV10": {"work_function_eV": 4.6}, "run_times": ["search for a cluster's structures on the learned potential PET-MAD-S v1.6.0, 2 runs (81 to 82 atoms): 121 to 559 s each on 8 vCPUs (AMD EPYC).", "search for a cluster's structures on the learned potential PET-OMat-S v1.0.0, 2 runs (81 to 82 atoms): 69 to 290 s each on 8 vCPUs (AMD EPYC).", "r²SCAN+rVV10 points of a first look at a cluster (first steps chosen on PET-MAD-S v1.6.0, corrected to them), in the DFT code, 3 runs (81 to 82 atoms): 202 to 325 s each on 8 vCPUs (AMD EPYC 9755, Intel Xeon).", "r²SCAN+rVV10 points of a first look at a cluster (first steps chosen on PET-OMat-S v1.0.0, corrected to them), in the DFT code, 4 runs (81 to 82 atoms): 91 to 267 s each on 8 vCPUs (Intel Xeon).", "r²SCAN+rVV10 points that relax a cluster, with the search for lower states (first steps chosen on PET-OMat-S v1.0.0, corrected to them), in the DFT code, 2 runs (81 to 82 atoms): 698 to 1,479 s each on 16 vCPUs (AMD EPYC, Intel Xeon Platinum 8375C).", "RPBE points that relax a cluster, with the search for lower states (first steps chosen on PET-OMat-S v1.0.0, corrected to them), in the DFT code, 2 runs (81 to 82 atoms): 251 to 492 s each on 16 vCPUs (AMD EPYC, Intel Xeon).", "PBEsol points that relax a cluster, with the search for lower states (first steps chosen on PET-OMat-S v1.0.0, corrected to them), in the DFT code, 2 runs (81 to 82 atoms): 249 to 755 s each on 16 vCPUs (Intel Xeon, Intel Xeon Platinum 8488C).", "r²SCAN+rVV10 single points of a cluster lifted off its slab, with the search for lower states, in the DFT code (2 atoms): 168 s on 8 vCPUs (AMD EPYC 9755).", "r²SCAN+rVV10 relaxation of a bulk metal in the DFT code (1 atoms): 8 s on 8 vCPUs (AMD EPYC).", "r²SCAN+rVV10 relaxation of a clean slab (80 atoms): 418 s on 16 vCPUs (AMD EPYC).", "test of whether clusters break a slab's bonds, on the learned potential PET-MAD-S v1.6.0 (84 atoms): 203 s on 4 vCPUs (AMD EPYC).", "test of whether clusters break a slab's bonds, on the learned potential PET-OMat-S v1.0.0 (84 atoms): 115 s on 4 vCPUs (AMD EPYC).", "RPBE relaxation of a bulk metal in the DFT code (1 atoms): 6 s on 8 vCPUs (AMD EPYC).", "RPBE relaxation of a clean slab, 2 runs (80 atoms): 22 to 231 s each on 16 vCPUs (AMD EPYC).", "PBEsol relaxation of a bulk metal in the DFT code (1 atoms): 7 s on 8 vCPUs (AMD EPYC).", "PBEsol relaxation of a clean slab, 2 runs (80 atoms): 21 to 212 s each on 16 vCPUs (AMD EPYC).", "r²SCAN+rVV10 single point of a clean slab, with the search for lower states, in the DFT code (80 atoms): 384 s on 16 vCPUs (AMD EPYC).", "r²SCAN+rVV10 states of a free atom in the DFT code (1 atoms): 169 s on 8 vCPUs (AMD EPYC).", "RPBE single point of a clean slab, with the search for lower states, in the DFT code (80 atoms): 235 s on 16 vCPUs (AMD EPYC).", "RPBE states of a free atom in the DFT code (1 atoms): 86 s on 8 vCPUs (AMD EPYC).", "PBEsol single point of a clean slab, with the search for lower states, in the DFT code (80 atoms): 212 s on 16 vCPUs (AMD EPYC).", "PBEsol states of a free atom in the DFT code (1 atoms): 49 s on 8 vCPUs (AMD EPYC)."]}